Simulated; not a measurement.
{"material": "Pm-3m ZrRu(111) on P-3c1 Mg₄Nb₂O₉(0001)", "family": "metals on semiconductors and insulators", "design": {"substrate": "Mg4Nb2O9", "film": "ZrRu", "fit": 1}, "method": "One abrupt interface between two stoichiometric slabs in vacuum, at 0 K, with the film strained to the substrate. Indices are on the axes of each space group's standard setting. Each crystal was relaxed beforehand in r²SCAN+rVV10 in VASP. The learned potential PET-MAD ranked its faces and endings, and with D3 chose the arrangement, and but for magnetic metals and some other magnets set the film's thinning and inner displacements and each slab's far face, which DFT holds as they are. r²SCAN+rVV10 in our DFT code (PAW, 480 eV, dipole correction) relaxed up to 6 Å on each side of the interface, and the same atoms of each slab alone, for up to three pairs of endings. The values are those of the pair with the highest work of separation less the cost of its two cuts, which is the potential's less what the bare slabs gain in DFT. Band edges are those of the unstrained bulk crystals in HSE06, plus any spin–orbit shift from r²SCAN in VASP, lined up by the atoms' potentials in each slab's middle, and followed to the interface along any field there.", "check_against_measurements": {"summary": "The barriers were compared with published measurements on 249 pairs, whatever face was measured and with a pair's two barriers related by its measured gap, and were 0.45 eV off for electrons and 0.53 for holes (root mean square), with the largest misses on wide gaps. Their differences between two substrates under one metal beat predicting none, though for electrons only narrowly without the gaps of over 5 eV, but those between two metals on one substrate didn't: they were 0.44 eV off against 0.38, though 70% of those measured at 0.2 eV or more had the right sign. The works were compared with those of 62 pairs, mostly from liquid drops on ceramics or glass and then raised by 28% (the median by which the solid metals' calculated surface energies exceed their liquids' measured surface tensions), and were 0.76 J/m² too high on average, most of all on nitrides, SiC and diamond, and their differences were worse than predicting none (1.04 against 0.54 J/m²). The dipole is unchecked. Where two metals' barriers were calculated to differ by 0.65 eV or more, the measured difference was typically a third of that, so a ranking of metals is the calculation's, and may not hold in real contacts. The 25 electron barriers that were calculated at 0.6 eV or less, with 1.5 eV or more for holes, were 0.5 eV too low on average. About a fifth of the library was added after this comparison: most of its magnets, ordered alloys and semimetals, every crystal of over 24 atoms, and those with Pr, Nd or a noble gas. Eleven electron barriers with those metals, seven of them Cr's, were then 0.77 eV off, or 0.43 without Cr on BN, which was 2.2 eV too low. Three more were stopped unfinished.", "properties": {"electron barrier": {"bar": "missed, with an error in a change of substrate of 0.63 eV, against a bar of 0.40 and 1.31 for predicting no change", "least_change_taken_as_resolved": "0.65 eV"}, "hole barrier": {"bar": "missed, with an error in a change of substrate of 0.80 eV, against a bar of 0.40 and 1.71 for predicting no change", "least_change_taken_as_resolved": "0.8 eV"}}, "failed": {"a barrier's change between two metals on one substrate": "an error of 0.44 eV, against a bar of 0.40 and 0.38 for predicting no change", "work of separation": "an error in a change of 1.04 J/m², against a bar of 0.45 and 0.54 for predicting no change"}}, "known_limit": "Against measurements of liquid metals on crystals with a gap, this method's works of separation did worse than predicting no change. They are those of ideal, clean faces, and can be many times the measured ones, above all on diamond, SiC and nitrides.", "warnings": ["Only those faces of Mg₄Nb₂O₉ that have small cells were tried, so it may have one of lower energy.", "Nothing tests how far the two crystals would react in time, or whether this interface could be grown. Other faces, endings or oxygen contents can give very different values."], "caution": "Some of these results are doubtful; see the notes after them.", "substrate": {"formula": "Mg4Nb2O9", "space_group": "P-3c1", "lattice_lengths_A": [5.138, 5.138, 13.939], "face": "(0001)", "cells_in_the_ending": 1, "outer_planes_before_relaxing": "Mg, O₃ at 0.9 Å, Nb at 1.7 Å, Mg at 2.4 Å", "on_the_relaxed_bare_face": "each element's outermost atom lies at a depth of 0.0 Å for Mg, 0.3 Å for O and 1.1 Å for Nb", "hse06_gap_eV": 5.25, "r2scan_rvv10_gap_without_spin_orbit_coupling_eV": 4.14, "spin_orbit_coupling_included": true, "bare_ionisation_energy_eV": 6.45, "bare_electron_affinity_eV": 1.21}, "film": {"formula": "ZrRu", "space_group": "Pm-3m", "lattice_lengths_A": [3.254, 3.254, 3.254], "face": "(111)", "cells_in_the_ending": 1, "outer_planes_before_relaxing": "Ru, Zr at 0.9 Å, Ru at 1.9 Å, Zr at 2.8 Å", "on_the_relaxed_bare_face": "each element's outermost atom lies at a depth of 0.0 Å for Ru and 0.6 Å for Zr", "note": "The lattice lengths are the unstrained crystal's, and the bare levels the strained film's.", "bare_work_function_eV": 4.08}, "fit": "4 cells of ZrRu(111) on 3 of Mg₄Nb₂O₉(0001), with [1-10] along [1-100], in 68.6 Å² and 191 atoms; the film is strained by −3.3% and −3.3% in the plane and +4.3% along its normal", "values": {"electron_barrier_eV": 0.61, "hole_barrier_eV": 4.64, "work_of_separation_J_per_m2": 1.78, "shortest_distance_across_A": 2.17, "interface_dipole_eV": 2.27}, "standard_errors": {"work_of_separation_J_per_m2": 0.08, "interface_dipole_eV": 0.57, "shortest_distance_across_A": 0.02}, "definitions": {"electron_barrier_eV": "The substrate's conduction edge less the Fermi level.", "hole_barrier_eV": "The Fermi level less the substrate's valence edge.", "work_of_separation_J_per_m2": "The energy to part the interface into two relaxed slabs, with the film still strained.", "shortest_distance_across_A": "The shortest distance between an atom of the substrate and one of the film.", "interface_dipole_eV": "How far joining raises the film's levels against the substrate's, from where a common vacuum level puts them.", "standard_errors": "Rough allowances for tied endings, a field in a slab, charge in r²SCAN's bands or a semimetal's gap on the k-mesh. They aren't statistical, and leave out the method's own error."}, "search": ["the learned potential PET-MAD, with D3's dispersion, relaxed 32 placings of 2 pairs of endings, and has a work of separation of 1.80 J/m² for this one", "Mg₄Nb₂O₉ ends, before relaxing and in one cell of its face, in Mg, O₃ at 0.9 Å, Nb at 1.7 Å, Mg at 2.4 Å", "ZrRu ends, before relaxing and in one cell of its face, in Ru, Zr at 0.9 Å, Ru at 1.9 Å, Zr at 2.8 Å"], "other_endings": ["in the same DFT with ZrRu ending in Zr, Ru at 0.9 Å, Zr at 1.9 Å, Ru at 2.8 Å, which ranks 0.16 J/m² behind: electron barrier 0.62 eV, hole barrier 4.63 eV, dipole +1.13 eV and work of separation 1.62 J/m², with a bare work function of 2.95 eV for ZrRu and Zr–O nearest across (its joined cell's furthest atom, of Mg, moved 1.72 Å; less sure, for a rearranged joined cell)", "another pair of endings ties with the first, in this ranking or in the potential's alone, so its values could have come first"], "bonding": "shortest distance across 2.17 Å (Ru–O, the film's atom first); contacts within 1.17 times their covalent radii and 0.7 Å of both atoms' shortest: Ru–O 8.7 per nm² at 2.17–2.36 Å, Zr–O 4.4 per nm² at 2.32–2.33 Å, Ru–Nb 4.4 per nm² at 2.63–2.64 Å, Ru–Mg 7.3 per nm² at 2.71–2.80 Å, Zr–Mg 1.5 per nm² at 3.34 Å", "structure": {"cell_A": [[0.0, 8.899, 0.0], [-7.707, -4.449, 0.0], [0.0, 0.0, 46.08]], "symbols": "Mg O O O Nb Mg O O O Mg Nb O O O Mg Mg O O O Nb Mg O O O Mg Nb O O O Mg Mg O O O Nb Mg O O O Mg Nb O O O Mg Mg O O O Nb Mg O O O Mg Nb O O O Mg Mg O O O Nb Mg O O O Mg Nb O O O Mg Mg O O O Nb Mg O O O Mg Nb O O O Mg Mg O O O Nb Mg O O O Mg Nb O O O Mg Mg O O O Nb Mg O O O Mg Nb O O O Mg Mg O O O Nb Mg O O O Mg Nb O O O Mg Zr Ru Zr Ru Zr Ru Zr Ru Zr Ru Zr Ru Zr Ru Zr Ru Zr Ru Zr Ru Zr Ru Zr Ru Zr Ru Zr Ru Zr Ru Zr Ru Zr Ru Zr Ru Zr Ru Zr Ru Zr Ru Zr Ru Zr Ru Zr Ru Zr Ru Zr Ru Zr Ru Zr Ru", "substrate_atoms": 135, "positions_from_the_learned_potential_A": [[-5.14, 2.96, 6.54], [-0.95, 1.39, 6.88], [-3.46, 0.13, 6.89], [-3.3, 2.92, 6.89], [-5.14, -0.0, 7.7], [-2.57, 1.48, 8.27], [-6.95, 3.15, 9.2], [-4.39, 1.3, 9.2], [-1.51, -0.01, 9.2], [-5.14, 2.97, 10.07], [-5.14, -0.0, 10.71], [-3.54, 3.03, 11.52], [-5.99, 4.32, 11.52], [-5.88, 1.55, 11.52], [-2.57, 1.48, 12.47], [-5.14, 2.97, 12.93], [-4.17, 1.42, 13.88], [-1.72, 0.13, 13.88], [-1.82, 2.9, 13.88], [-5.14, -0.0, 14.68], [-2.57, 1.48, 15.37], [-5.88, 1.29, 16.18], [-3.31, 3.16, 16.18], [-3.65, -0.0, 16.18], [-5.14, 2.97, 17.0], [-5.14, -0.0, 17.69], [-6.74, 3.03, 18.49], [-4.28, 4.32, 18.49], [-4.39, 1.55, 18.49], [-2.57, 1.48, 19.44], [-5.14, 2.97, 19.9], [-0.97, 1.42, 20.85], [-3.42, 0.13, 20.85], [-3.32, 2.9, 20.85], [-5.14, -0.02, 21.67], [-2.56, 1.47, 22.08], [-7.07, 3.07, 23.18], [-4.22, 1.3, 23.23], [-1.6, 0.11, 23.3], [-5.09, 2.98, 23.99], [-5.19, -0.03, 24.78], [-3.49, 2.96, 25.59], [-5.82, 4.34, 25.24], [-5.9, 1.6, 25.25], [-2.62, 1.5, 24.55], [-0.0, 2.96, 6.54], [-3.52, 5.84, 6.88], [-6.03, 4.58, 6.89], [-5.87, -1.52, 6.89], [-0.0, 8.9, 7.7], [-5.14, 5.93, 8.27], [-1.81, 3.15, 9.2], [-6.96, -3.14, 9.2], [-4.07, 4.44, 9.2], [-0.0, 2.97, 10.07], [-7.71, 4.45, 10.71], [-6.11, -1.42, 11.52], [-0.85, 4.32, 11.52], [-0.75, 1.55, 11.52], [-5.14, -2.97, 12.47], [-0.0, 2.97, 12.93], [-6.74, -3.03, 13.88], [-4.28, 4.58, 13.88], [-4.39, -1.55, 13.88], [0.0, 0.0, 14.68], [-5.14, -2.97, 15.37], [-0.75, 1.29, 16.18], [-5.88, -1.29, 16.18], [-6.22, 4.45, 16.18], [-0.0, 2.97, 17.0], [0.0, 0.0, 17.69], [-1.6, 3.03, 18.49], [-6.85, -0.13, 18.49], [-6.96, -2.9, 18.49], [-5.14, -2.97, 19.44], [-0.0, 2.97, 19.9], [-3.54, 5.87, 20.85], [-5.99, 4.58, 20.85], [-5.88, -1.55, 20.85], [-7.68, 4.46, 21.67], [-5.13, -2.96, 22.36], [-1.9, 3.02, 23.26], [-6.99, -3.19, 23.13], [-3.99, 4.5, 23.19], [-0.05, 3.0, 23.95], [-7.68, -4.39, 24.78], [-6.22, -1.61, 25.17], [-0.66, 4.45, 25.46], [-0.91, 1.57, 25.52], [-5.28, -2.96, 26.15], [-2.57, 7.41, 6.54], [-6.09, 1.39, 6.88], [-0.89, 4.58, 6.89], [-0.73, 7.37, 6.89], [-2.57, 4.45, 7.7], [-0.0, 5.93, 8.27], [-4.38, -1.3, 9.2], [-1.83, 5.75, 9.2], [-6.64, -0.01, 9.2], [-2.57, -1.48, 10.07], [-2.57, 4.45, 10.71], [-0.97, 7.48, 11.52], [-3.42, -0.13, 11.52], [-3.32, 6.0, 11.52], [-7.71, 1.48, 12.47], [-2.57, 7.42, 12.93], [-1.6, 5.87, 13.88], [-6.85, 0.13, 13.88], [-6.96, 2.9, 13.88], [-2.57, 4.45, 14.68], [-7.71, 1.48, 15.37], [-3.31, 5.74, 16.18], [-0.75, 7.61, 16.18], [-1.08, 4.45, 16.18], [-2.57, 7.42, 17.0], [-2.57, 4.45, 17.69], [-4.17, -1.42, 18.49], [-1.72, -0.13, 18.49], [-1.82, 6.0, 18.49], [-7.71, 1.48, 19.44], [-2.57, 7.42, 19.9], [-6.11, 1.42, 20.85], [-0.85, 4.58, 20.85], [-0.75, 7.35, 20.85], [-2.6, 4.45, 21.72], [-0.01, 5.93, 22.04], [-4.44, -1.25, 23.14], [-1.65, 5.75, 23.27], [-6.69, 0.14, 23.15], [-2.61, -1.47, 23.99], [-2.55, 4.54, 24.94], [-0.7, 7.36, 25.61], [-3.45, -0.03, 25.62], [-3.5, 6.19, 25.24], [-7.66, 1.52, 24.48], [-0.35, 5.91, 39.54], [-6.77, -0.77, 38.54], [-1.64, 3.68, 37.73], [-0.35, 5.91, 36.71], [-6.77, -0.77, 35.73], [-1.64, 3.68, 34.74], [-0.35, 5.91, 33.76], [-6.78, -0.77, 32.78], [-1.62, 3.68, 31.79], [-0.35, 5.9, 30.81], [-6.79, -0.75, 29.79], [-1.64, 3.68, 28.93], [-0.45, 5.87, 27.6], [-6.73, -0.79, 27.06], [-0.35, 1.46, 39.54], [-6.77, 3.68, 38.54], [-1.64, -0.77, 37.73], [-0.35, 1.46, 36.71], [-6.77, 3.68, 35.73], [-1.64, -0.77, 34.74], [-0.35, 1.46, 33.76], [-6.78, 3.68, 32.78], [-1.62, -0.76, 31.78], [-0.34, 1.46, 30.84], [-6.8, 3.67, 29.78], [-1.64, -0.76, 28.96], [-0.35, 1.49, 27.73], [-6.89, 3.76, 27.1], [-4.2, 3.68, 39.54], [-2.92, 1.45, 38.54], [-5.49, 1.46, 37.73], [-4.21, 3.68, 36.71], [-2.92, 1.46, 35.73], [-5.49, 1.46, 34.74], [-4.21, 3.68, 33.76], [-2.92, 1.46, 32.78], [-5.5, 1.46, 31.77], [-4.22, 3.68, 30.82], [-2.9, 1.47, 29.85], [-5.5, 1.45, 28.93], [-4.18, 3.61, 27.74], [-2.87, 1.45, 27.24], [-4.2, -0.77, 39.54], [-2.92, 5.9, 38.54], [-5.49, -2.99, 37.73], [-4.21, -0.77, 36.71], [-2.92, 5.91, 35.73], [-5.49, -2.99, 34.74], [-4.21, -0.77, 33.76], [-2.92, 5.91, 32.78], [-5.51, -2.99, 31.77], [-4.21, -0.77, 30.83], [-2.91, 5.89, 29.88], [-5.49, -2.99, 28.92], [-4.15, -0.7, 27.84], [-2.94, 5.8, 27.23]], "relaxed_positions_A": [[-5.14, 2.96, 6.54], [-0.95, 1.39, 6.88], [-3.46, 0.13, 6.89], [-3.3, 2.92, 6.89], [-5.14, -0.0, 7.7], [-2.57, 1.48, 8.27], [-6.95, 3.15, 9.2], [-4.39, 1.3, 9.2], [-1.51, -0.01, 9.2], [-5.14, 2.97, 10.07], [-5.14, -0.0, 10.71], [-3.54, 3.03, 11.52], [-5.99, 4.32, 11.52], [-5.88, 1.55, 11.52], [-2.57, 1.48, 12.47], [-5.14, 2.97, 12.93], [-4.17, 1.42, 13.88], [-1.72, 0.13, 13.88], [-1.82, 2.9, 13.88], [-5.14, 0.0, 14.68], [-2.57, 1.48, 15.37], [-5.88, 1.29, 16.18], [-3.31, 3.16, 16.18], [-3.65, 0.0, 16.18], [-5.14, 2.97, 17.0], [-5.14, 0.0, 17.69], [-6.74, 3.03, 18.49], [-4.28, 4.32, 18.49], [-4.39, 1.55, 18.49], [-2.57, 1.48, 19.44], [-5.14, 2.97, 19.9], [-0.97, 1.42, 20.85], [-3.42, 0.13, 20.85], [-3.32, 2.9, 20.85], [-5.13, -0.02, 21.72], [-2.57, 1.48, 22.07], [-7.04, 3.05, 23.18], [-4.23, 1.3, 23.24], [-1.59, 0.14, 23.26], [-5.12, 2.93, 24.01], [-5.18, -0.07, 24.86], [-3.48, 2.91, 25.59], [-5.75, 4.32, 25.27], [-5.99, 1.56, 25.34], [-2.59, 1.48, 24.53], [-0.0, 2.96, 6.54], [-3.52, 5.84, 6.88], [-6.03, 4.58, 6.89], [-5.87, -1.52, 6.89], [-0.0, 8.9, 7.7], [-5.14, 5.93, 8.27], [-1.81, 3.15, 9.2], [-6.96, -3.14, 9.2], [-4.07, 4.44, 9.2], [-0.0, 2.97, 10.07], [-7.71, 4.45, 10.71], [-6.11, -1.42, 11.52], [-0.85, 4.32, 11.52], [-0.75, 1.55, 11.52], [-5.14, -2.97, 12.47], [0.0, 2.97, 12.93], [-6.74, -3.03, 13.88], [-4.28, 4.58, 13.88], [-4.39, -1.55, 13.88], [0.0, 0.0, 14.68], [-5.14, -2.97, 15.37], [-0.75, 1.29, 16.18], [-5.88, -1.29, 16.18], [-6.22, 4.45, 16.18], [0.0, 2.97, 17.0], [0.0, 0.0, 17.69], [-1.6, 3.03, 18.49], [-6.85, -0.13, 18.49], [-6.96, -2.9, 18.49], [-5.14, -2.97, 19.44], [0.0, 2.97, 19.9], [-3.54, 5.87, 20.85], [-5.99, 4.58, 20.85], [-5.88, -1.55, 20.85], [-7.68, 4.46, 21.72], [-5.14, -2.96, 22.38], [-1.91, 3.01, 23.25], [-6.98, -3.21, 23.17], [-4.01, 4.47, 23.17], [-0.05, 2.97, 24.0], [-7.65, -4.43, 24.86], [-6.25, -1.65, 25.25], [-0.8, 4.41, 25.35], [-0.91, 1.55, 25.6], [-5.16, -2.96, 26.16], [-2.57, 7.41, 6.54], [-6.09, 1.39, 6.88], [-0.89, 4.58, 6.89], [-0.73, 7.37, 6.89], [-2.57, 4.45, 7.7], [-0.0, 5.93, 8.27], [-4.38, -1.3, 9.2], [-1.83, 5.75, 9.2], [-6.64, -0.01, 9.2], [-2.57, -1.48, 10.07], [-2.57, 4.45, 10.71], [-0.97, 7.48, 11.52], [-3.42, -0.13, 11.52], [-3.32, 6.0, 11.52], [-7.71, 1.48, 12.47], [-2.57, 7.42, 12.93], [-1.6, 5.87, 13.88], [-6.85, 0.13, 13.88], [-6.96, 2.9, 13.88], [-2.57, 4.45, 14.68], [-7.71, 1.48, 15.37], [-3.31, 5.74, 16.18], [-0.75, 7.61, 16.18], [-1.08, 4.45, 16.18], [-2.57, 7.42, 17.0], [-2.57, 4.45, 17.69], [-4.17, -1.42, 18.49], [-1.72, -0.13, 18.49], [-1.82, 6.0, 18.49], [-7.71, 1.48, 19.44], [-2.57, 7.42, 19.9], [-6.11, 1.42, 20.85], [-0.85, 4.58, 20.85], [-0.75, 7.35, 20.85], [-2.59, 4.46, 21.73], [0.0, 5.93, 22.04], [-4.43, -1.26, 23.17], [-1.7, 5.73, 23.18], [-6.69, 0.11, 23.18], [-2.55, -1.45, 24.02], [-2.62, 4.51, 24.87], [-0.93, 7.39, 25.35], [-3.38, -0.01, 25.6], [-3.45, 6.22, 25.26], [-7.71, 1.49, 24.47], [-0.05, 5.93, 39.56], [-6.47, -0.75, 38.56], [-1.34, 3.7, 37.75], [-0.05, 5.92, 36.73], [-6.48, -0.75, 35.75], [-1.34, 3.7, 34.75], [-0.05, 5.93, 33.77], [-6.48, -0.75, 32.79], [-1.33, 3.7, 31.8], [-0.05, 5.93, 30.84], [-6.46, -0.76, 29.85], [-1.34, 3.71, 29.02], [-0.06, 5.92, 27.81], [-6.31, -0.66, 27.18], [-0.05, 1.48, 39.56], [-6.47, 3.7, 38.56], [-1.34, -0.75, 37.75], [-0.05, 1.47, 36.73], [-6.48, 3.7, 35.75], [-1.34, -0.75, 34.75], [-0.05, 1.48, 33.77], [-6.48, 3.7, 32.79], [-1.33, -0.75, 31.8], [-0.04, 1.48, 30.88], [-6.48, 3.72, 29.86], [-1.32, -0.75, 29.02], [-0.11, 1.54, 27.78], [-6.63, 3.79, 27.2], [-3.91, 3.7, 39.56], [-2.62, 1.47, 38.56], [-5.19, 1.48, 37.75], [-3.91, 3.7, 36.73], [-2.62, 1.48, 35.75], [-5.19, 1.48, 34.75], [-3.91, 3.7, 33.77], [-2.62, 1.48, 32.79], [-5.2, 1.48, 31.8], [-3.92, 3.71, 30.88], [-2.62, 1.48, 29.88], [-5.2, 1.47, 29.01], [-3.93, 3.61, 27.77], [-2.61, 1.48, 27.24], [-3.91, -0.75, 39.56], [-2.62, 5.92, 38.56], [-5.19, -2.97, 37.75], [-3.91, -0.75, 36.73], [-2.62, 5.93, 35.75], [-5.19, -2.97, 34.75], [-3.91, -0.75, 33.77], [-2.62, 5.93, 32.79], [-5.19, -2.97, 31.82], [-3.9, -0.76, 30.87], [-2.64, 5.92, 29.86], [-5.19, -2.97, 28.94], [-3.81, -0.71, 27.79], [-2.61, 5.74, 27.21]], "largest_force_eV_per_A": 0.07}, "notes_on_the_results": {"warnings": ["The joined cell has rearranged, moving an atom of Mg in Mg₄Nb₂O₉ by 1.9 Å, and another search could end elsewhere."]}, "run_times": ["structure search with the learned potential PET-MAD and D3 (191 atoms): 492 s on 16 vCPUs (AMD EPYC).", "r²SCAN+rVV10 potentials and edges of a bulk crystal in our DFT code (30 atoms): 8 s on 16 vCPUs (AMD EPYC).", "HSE06 band edges of a bulk crystal in our DFT code (30 atoms): 11 s on 60 vCPUs (AMD EPYC).", "r²SCAN+rVV10 relaxation of a slab in our DFT code, 5 runs (56 to 191 atoms): 58 to 1,172 s each on 16 vCPUs (AMD EPYC, Intel Xeon).", "r²SCAN+rVV10 single point of a slab in our DFT code, 5 runs (56 to 191 atoms): 50 to 655 s each on 16 vCPUs (AMD EPYC, Intel Xeon)."]}